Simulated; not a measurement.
{"series": "Adsorption of compounds of Mo on hydroxylated bixbyite In₂O₃(111), with 3.4 bridging OH per nm²", "what_changes": "the ligands", "about": "These values are gathered from the members' own records, and the series may have further members that aren't given here. A pair of members is compared in the methods that have both. The methods disagree on it if two put it in opposite orders, each by more than any stated margin, and it's otherwise too close to tell if one is within that margin. Signs are counted likewise. A percentage is null where the mean size is within the margin. Agreement between methods doesn't show that they're right.", "quantities": [{"quantity": "adsorption energy, in eV", "methods_and_checks": ["Plane-wave PAW DFT, with one adsorbate in a periodic slab's cell. A learned potential proposed the poses, r²SCAN+rVV10 relaxed the best, and the other functionals took its lowest structure, which they relaxed again on metals and left as it was elsewhere, so another form may be lower in them. Each value is for the lowest structure found in which the adsorbate stays whole, counted from the clean slab and the free adsorbate, and is negative for binding. A member that reacted in every start, or in effect in its lowest structure, is missing. Reactions weren't searched for and no barrier was calculated, so a member with no remark on a lower product may be only metastable too. Members can also differ in their cell, as each one's coverage shows, and unlike surfaces in their slab's thickness and in how fully they're ended."], "members": [{"member": "MoO2Cl2", "note": "0.6 per nm²; Mo bonded to the surface's O at 1.78 Å, with 1 In–O and 1 O–H bonds of the slab opened; its class is unchecked against measurements", "r²SCAN+rVV10": -2.81, "rev-vdW-DF2": -2.1, "RPBE-D3": -1.93, "HSE06-D3": -3.02, "ωB97M-V": -2.88}, {"member": "MoCl5", "note": "0.6 per nm²; Mo bonded to the surface's O at 1.73 Å, with 1 Mo–Cl bond much stretched, with 1 In–O and 1 O–H bonds of the slab opened; the search also met a lower product of a reaction, at -4.29 eV in r²SCAN+rVV10; its class is unchecked against measurements; its own record has a doubt", "r²SCAN+rVV10": -3.7, "rev-vdW-DF2": -3.05, "RPBE-D3": -3.08, "HSE06-D3": -4.02, "ωB97M-V": -3.97}, {"member": "MoF6", "note": "0.6 per nm²; Mo bonded to the surface's O at 1.80 Å, hydrogen-bonded, with 1 In–O bond of the slab opened; the search also met a lower product of a reaction, at -3.15 eV in r²SCAN+rVV10; its class is unchecked against measurements", "r²SCAN+rVV10": -2.2, "rev-vdW-DF2": -1.53, "RPBE-D3": -1.21, "HSE06-D3": -2.05, "ωB97M-V": -2.18}, {"member": "Mo(CO)6", "note": "0.6 per nm²; C bonded to the surface's O at 1.37 Å, hydrogen-bonded; its class is unchecked against measurements", "r²SCAN+rVV10": -0.94, "rev-vdW-DF2": -0.52, "RPBE-D3": -0.34, "HSE06-D3": -1.08, "ωB97M-V": -0.78}], "agreement": {"margin": 0.05, "all methods": {"on_each_member's_sign": {"agree": 4, "disagree": 0}, "on_each_pair's_order": {"agree": 6, "disagree": 0}}, "rev-vdW-DF2 against r²SCAN+rVV10": {"on_each_member's_sign": {"agree": 4, "disagree": 0}, "on_each_pair's_order": {"agree": 6, "disagree": 0}, "mean_difference": 0.613, "mean_absolute_difference_as_percent_of_the_mean_size": 25.4, "mean_absolute_difference_in_changes_between_members_as_percent_of_their_mean_size": 10.0}, "RPBE-D3 against r²SCAN+rVV10": {"on_each_member's_sign": {"agree": 4, "disagree": 0}, "on_each_pair's_order": {"agree": 6, "disagree": 0}, "mean_difference": 0.773, "mean_absolute_difference_as_percent_of_the_mean_size": 32.0, "mean_absolute_difference_in_changes_between_members_as_percent_of_their_mean_size": 16.1}, "HSE06-D3 against r²SCAN+rVV10": {"on_each_member's_sign": {"agree": 4, "disagree": 0}, "on_each_pair's_order": {"agree": 6, "disagree": 0}, "mean_difference": -0.13, "mean_absolute_difference_as_percent_of_the_mean_size": 8.5, "mean_absolute_difference_in_changes_between_members_as_percent_of_their_mean_size": 16.6}, "ωB97M-V against r²SCAN+rVV10": {"on_each_member's_sign": {"agree": 4, "disagree": 0}, "on_each_pair's_order": {"agree": 6, "disagree": 0}, "mean_difference": -0.04, "mean_absolute_difference_as_percent_of_the_mean_size": 5.4, "mean_absolute_difference_in_changes_between_members_as_percent_of_their_mean_size": 15.5}}}]}